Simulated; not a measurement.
{"reaction": "Mo(N(CH3)2)4 + Si(NH2)4 → Mo(N(CH3)2)3(NH2) + Si(NH2)3(N(CH3)2)", "site": "Si(NH2)4 stands for an amino group. The surface is silicon nitride.", "what": "Exchange. It breaks Mo–N and Si–N, and makes Mo–N and Si–N.", "about": "In area-selective deposition, unwanted growth often starts at a few sites or flaws of the surface that should stay bare. This is one first reaction at such a site, of a precursor, a fragment of one, an inhibitor, a co-reactant or a by-product. The second reactant is a small molecule that stands for one site of a surface, and its other groups only cap the bonds that would go on into the solid. It's free in the gas, so it lacks the solid's stiffness, crowding and neighbouring sites, and a cap that bends round and binds can set a value or a trend. Each molecule is taken as a monomer, though some dimerise, as many of Al's do. The entropies and rates are those of two free molecules, so they don't give a chance of sticking to a surface. The reaction was listed by rule, so the same pair may react faster in another way, and its molecules may never have been made. A complex may be held by a cap, and needn't be the lowest. Formulas show which atoms were joined at the start, and no multiple bonds.", "method": {"program": "PySCF 2.15.1, in Gaussian basis sets with density fitting. Elements beyond Kr have scalar-relativistic core potentials, and lighter ones no relativity.", "search": "The learned potential OrbMol-v2 searched each molecule's shapes, conformers and spins. It sought the path from random guesses with the bonds half made, and by drawing the free molecules together, and followed each saddle down on both sides. Isomers of one complex are taken to interconvert freely.", "structures": "The lowest few forms of each molecule and the lowest path's saddles were relaxed in ωB97X-D3(BJ), in def2-TZVP with def2-SVP on C and H. So were that path's intermediates, and the reactants' complex and the deepest one where the potential binds them by over 34 kJ/mol, in one whole spin. That functional also gave the harmonic vibrations (by finite differences), the dipoles, the Mayer bond orders and the Hirshfeld charges, whose free atoms are spherical, spin-restricted Hartree–Fock ones.", "energies": "Single points on those structures in def2-TZVPD, with no counterpoise correction. ωB97M-V is the main method, and each molecule has the spin that is lowest in it. Open shells are unrestricted, and so is a singlet saddle, pair's complex or molecule with a partly filled d shell, where ωB97X-D3(BJ) finds that lower. Those states were tested for stability only in that functional, from which the others start. The d⁰ molecules of Cr, Ru and Os were tested too, unless a doubt says otherwise, but are taken as open shells only where all four functionals prefer that by 8 kJ/mol or more, since exact exchange favours it. Other singlet molecules are restricted and untested. r²SCAN has no exact exchange, and usually puts barriers too low. Spin–orbit coupling is left out, but for the levels of free O, OH and halogen atoms, which are from separate first-order PBE0 runs in our DFT code.", "thermal_terms": "Ideal gases at 1 bar, of rigid rotors with unscaled harmonic vibrations, each in one conformer. The entropy of modes under about 100 cm⁻¹ is damped by Grimme's formula. All the methods share these terms."}, "known_errors": ["Against measurements on small molecules, ωB97M-V missed three of our five marks. Its reaction enthalpies are off by 7 kJ/mol on average (8%) in 27 cases with no transition metal, which passed, and by 20 (24%) in 14 with one, which missed. Its 16 rates of abstraction are off threefold on average, which passed. Its 12 other rates are off twentyfold, and their changes between like cases by 106%, which missed. The worst are its only two of transition metals: Ti(NMe2)4 with NH3 is ten million times too slow, for no known reason, and Fe(CO)4 with H2, which changes spin, 20,000 times too fast. Its 20 activation energies are off by 7 kJ/mol (42%), which missed. In that order CCSD(T), which lacks that Ti case, is off by 6%, 16%, elevenfold, eightfold and 21%. Four more cases have no calculated rate. Nearly all the rates are of silanes and germanes, and none is of Mo, W, Ru, Rh or Ir, nor of an exchange between centres, a silylation, an addition to an oxo or a transfer of O.", "In 47 random cases with a rate, most of them small, a separate search from other random starts gave one over ten times higher in 1 (2%), by 300,000 times, and over ten times lower in 2.", "DFT refines only the potential's lowest saddle for a stage, unless that fails. ", "No site's model was checked against a measurement on a surface. So a small difference between two sites may be chance."], "molecules": {"Mo(N(CH3)2)4": {"spin": "singlet", "reacting_bonds": ["Mo–N 1.93 Å, order 0.96"], "charges_e": ["Mo +0.64"], "dipole_D": 0.0, "symmetry_number": 4}, "Si(NH2)4": {"spin": "singlet", "reacting_bonds": ["Si–N 1.72 Å, order 1.18"], "charges_e": ["Si +0.46"], "dipole_D": 0.01, "symmetry_number": 4}, "Mo(N(CH3)2)3(NH2)": {"spin": "singlet", "reacting_bonds": ["Mo–N 1.95 Å, order 1.08"], "charges_e": ["Mo +0.65"], "dipole_D": 0.26, "symmetry_number": 1}, "Si(NH2)3(N(CH3)2)": {"spin": "singlet", "reacting_bonds": ["Si–N 1.72 Å, order 1.11"], "charges_e": ["Si +0.47"], "dipole_D": 0.53, "symmetry_number": 1}}, "reaction_enthalpy_at_298_K_kJ_mol": {"ωB97M-V": 21.0, "PW6B95-D3(BJ)": 22.7, "PBE0-D3(BJ)": 23.8, "r²SCAN-D4": 26.2, "range": "5.2 kJ/mol, 22% of their mean size", "signs": "agree"}, "of_which_zero_point_kJ_mol": 1.4, "reaction_entropy_at_298_K_J_mol_K": 26.1, "ωB97M-V_reaction_free_energy_at_1_bar_kJ_mol": {"100 °C": 11.2, "200 °C": 8.5, "300 °C": 5.8, "400 °C": 3.1}, "paths": [{"whole_spin": "singlet", "tries": 296, "path": "The lowest found, which DFT didn't confirm whole, so it has no rate. A lower one may exist.", "stages": [{"imaginary_mode_cm-1": "89i", "enthalpy_over_the_free_reactants_at_298_K_kJ_mol": {"ωB97M-V": 14.2, "PW6B95-D3(BJ)": 11.2, "PBE0-D3(BJ)": 27.3, "r²SCAN-D4": 31.0, "range": "19.8 kJ/mol, 95% of their mean size", "signs": "agree"}, "of_which_zero_point_kJ_mol": 9.3, "entropy_at_298_K_J_mol_K": -198.6, "parting": ["Mo–N 2.05 Å, order 0.65", "Si–N 1.78 Å, order 0.99"], "forming": ["Mo–N 2.37 Å, order 0.34", "Si–N 2.89 Å, order 0.04"], "charge_on_the_first_reactants_atoms_e": -0.1, "structure_Å": "Mo 0.00 0.00 0.00; C -2.82 -0.97 0.97; H -2.71 -1.91 0.42; H -3.36 -1.21 1.91; H -3.51 -0.31 0.38; N -1.55 -0.33 1.26; C -1.76 0.69 2.28; H -2.52 1.44 1.96; H -2.13 0.24 3.22; H -0.84 1.23 2.50; C 1.80 -0.55 -2.33; H 0.91 -0.19 -2.86; H 2.53 0.29 -2.33; H 2.25 -1.36 -2.95; N 1.48 -1.01 -1.00; C 2.66 -1.45 -0.30; H 3.15 -2.30 -0.83; H 2.42 -1.79 0.71; H 3.43 -0.66 -0.21; C -1.32 1.60 -2.21; H -2.41 1.76 -2.06; H -1.19 0.66 -2.77; H -0.95 2.42 -2.85; N -0.59 1.57 -0.95; C -0.67 2.88 -0.32; H -0.20 2.87 0.67; H -1.72 3.20 -0.19; H -0.17 3.65 -0.94; C 2.24 1.84 0.82; H 2.18 2.72 1.48; H 3.28 1.46 0.87; H 2.05 2.17 -0.21; N 1.27 0.82 1.20; C 1.57 0.29 2.52; H 2.59 -0.15 2.57; H 1.52 1.08 3.30; H 0.84 -0.49 2.78; N 0.63 -3.73 -1.82; H 0.60 -4.71 -2.03; H 1.54 -3.31 -1.93; Si -0.56 -3.04 -0.81; N -1.12 -1.49 -1.47; H -2.12 -1.40 -1.52; H -0.74 -1.34 -2.40; N -1.97 -4.04 -0.82; H -2.08 -4.75 -0.11; H -2.46 -4.27 -1.67; N -0.09 -2.89 0.83; H -0.57 -2.30 1.49; H 0.80 -3.25 1.15"}, {"no_saddle_in_DFT": "The potential has one between an intermediate with both the old and the new bonds and the products' complex. Its run crashed, or ran out of time or memory."}], "lowest_complexes_found": [{"what": "the products' complex", "enthalpy_over_the_free_reactants_at_298_K_kJ_mol": {"ωB97M-V": -10.5, "PW6B95-D3(BJ)": -10.9, "PBE0-D3(BJ)": -3.6, "r²SCAN-D4": -0.1, "range": "10.8 kJ/mol, of values near zero", "signs": "too near zero to tell"}, "entropy_at_298_K_J_mol_K": -172.8, "parting": ["Mo–N 4.28 Å, order 0.00", "Si–N 3.28 Å, order 0.00"], "forming": ["Mo–N 1.97 Å, order 1.08", "Si–N 1.72 Å, order 1.11"], "other_bonds_between_the_two": ["Mo–N 2.49 Å, order 0.28"], "charge_on_the_first_reactants_atoms_e": 0.01}, {"what": "an intermediate with both the old and the new bonds", "enthalpy_over_the_free_reactants_at_298_K_kJ_mol": {"ωB97M-V": -4.7, "PW6B95-D3(BJ)": -9.6, "PBE0-D3(BJ)": 9.2, "r²SCAN-D4": 7.1, "range": "18.8 kJ/mol, of values near zero", "signs": "differ"}, "entropy_at_298_K_J_mol_K": -215.2, "parting": ["Mo–N 2.25 Å, order 0.37", "Si–N 1.81 Å, order 0.94"], "forming": ["Mo–N 2.31 Å, order 0.39", "Si–N 1.99 Å, order 0.71"], "other_bonds_between_the_two": ["Mo–N 2.38 Å, order 0.34"], "charge_on_the_first_reactants_atoms_e": 0.0, "spin_on_them": -0.01}]}], "doubts": ["Some of these results are doubtful; see the notes after them."], "notes_on_the_results": {"doubts": ["A complex mixes spins (⟨S²⟩ is 0.28 in ωB97M-V, for 0), so one determinant describes it poorly, and nothing was projected out."]}, "run_times": ["search over shapes, conformers and spins, with the learned potential OrbMol-v2, 2 runs (31 to 37 atoms): 221 to 236 s each on 16 vCPUs (AMD EPYC).", "ωB97X-D3(BJ) relaxations and vibrations, and single points in four functionals, in PySCF, 2 runs (31 to 37 atoms): 7,466 to 9,004 s each on 16 vCPUs (AMD EPYC, Intel Xeon).", "search over shapes, conformers and spins, with the learned potential OrbMol-v2, 2 runs (13 to 19 atoms): 44 to 67 s each on 4 vCPUs (AMD EPYC).", "ωB97X-D3(BJ) relaxations and vibrations, and single points in four functionals, in PySCF, 2 runs (13 to 19 atoms): 249 to 591 s each on 8 vCPUs (AMD EPYC).", "search for a reaction's path, with the learned potential OrbMol-v2 (50 atoms): 5,214 s on 16 vCPUs (AMD EPYC).", "ωB97X-D3(BJ) saddle search and vibrations, and single points in four functionals, in PySCF (50 atoms): 14,652 s on 32 vCPUs (AMD EPYC).", "a saddle search in PySCF, with no result as it passed its time limit: 60,004 s on 32 vCPUs (AMD EPYC).", "a saddle search in PySCF, with no result as it passed its time limit: 60,004 s on 60 vCPUs (Intel Xeon).", "ωB97X-D3(BJ) relaxation of a complex, its vibrations, and single points in four functionals, in PySCF, 2 runs (50 atoms): 41,662 to 48,104 s each on 32 vCPUs (Intel Xeon).", "search for a reaction's path, with the learned potential OrbMol-v2 (50 atoms): 6,902 s on 32 vCPUs (AMD EPYC)."]}